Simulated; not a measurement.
{"material": "I-42m Cu₂CdSiTe₄(001) on P-4m2 InGaSb₂(001) [zincblende (100)]", "family": "junctions of semiconductors and insulators", "design": {"substrate": "InGaSb2", "film": "Cu2CdSiTe4", "fit": 1}, "method": "One abrupt interface between two stoichiometric slabs in vacuum, at 0 K, with the film strained to the substrate. Indices are on the axes of each space group's standard setting. Each crystal was relaxed beforehand in r²SCAN+rVV10 in VASP. The learned potential PET-MAD ranked its faces and endings, and with D3 chose the arrangement, and but for magnetic metals and some other magnets set the film's thinning and inner displacements and each slab's far face, which DFT holds as they are. r²SCAN+rVV10 in our DFT code (PAW, 480 eV, dipole correction) relaxed up to 6 Å on each side of the interface, and the same atoms of each slab alone, for up to three pairs of endings. The values are those of the pair with the highest work of separation less the cost of its two cuts, which is the potential's less what the bare slabs gain in DFT. Band edges are those of the unstrained bulk crystals in HSE06, plus any spin–orbit shift from r²SCAN in VASP, lined up by the atoms' potentials in each slab's middle, and followed to the interface along any field there.", "check_against_measurements": {"summary": "The valence offsets were compared with published measurements on 103 pairs, whatever face was measured, and the conduction offsets on 40, many of them derived from measured gaps. They were 0.91 and 0.93 eV off (root mean square). Half of the valence offsets were within 0.38 eV, but 19 missed by over 1 eV, and the worst by 3.9 eV. Sorted afterwards, those with a face that is said to be made neutral by a partly filled plane, or with a warning of a field, did no better than predicting no change, and those with a gap of over 6 eV were about 1.2 eV off. The work and the dipole are unchecked. About a fifth of the library was added after this comparison: most of its magnets, ordered alloys and semimetals, every crystal of over 24 atoms, and those with Pr, Nd or a noble gas.", "properties": {"valence offset": {"bar": "missed, with a mean error in a change of 0.92 eV, against a bar of 0.35 and 1.76 for predicting no change", "least_change_taken_as_resolved": "0.95 eV"}, "conduction offset": {"bar": "missed, with a mean error in a change of 0.70 eV, against a bar of 0.35 and 1.42 for predicting no change", "least_change_taken_as_resolved": "0.95 eV"}}}, "warnings": ["Under this face, InGaSb₂'s ordered cell has planes with unlike shares of In and Ga, where a random alloy's are alike. So its bare levels and the values belong to this ordering and ending, and needn't be the alloy's.", "InGaSb₂ is a small ordered cell, which stands for a crystal whose mixed atoms are usually disordered. Its gap and band edges may differ from a random one's by a few tenths of an eV.", "Nothing tests how far the two crystals would react in time, or whether this interface could be grown. Other faces, endings or oxygen contents can give very different values."], "caution": "Some of these results are doubtful; see the notes after them.", "substrate": {"formula": "InGaSb2", "space_group": "P-4m2", "lattice_lengths_A": [4.445, 4.445, 6.388], "face": "(001)", "cells_in_the_ending": 2, "outer_planes_before_relaxing": "In, Sb₂ at 1.7 Å", "on_the_relaxed_bare_face": "each element's outermost atom lies at a depth of 0.0 Å for In, 0.3 Å for Sb and 1.9 Å for Ga", "hse06_gap_eV": 0.11, "r2scan_rvv10_gap_without_spin_orbit_coupling_eV": 0.06, "spin_orbit_coupling_included": true, "bare_ionisation_energy_eV": 4.11, "bare_electron_affinity_eV": 3.99}, "film": {"formula": "Cu2CdSiTe4", "space_group": "I-42m", "lattice_lengths_A": [6.119, 6.119, 11.788], "face": "(001)", "cells_in_the_ending": 1, "outer_planes_before_relaxing": "Cu, Te₂ at 1.4 Å, CdSi at 2.9 Å (the cut goes through a plane of Cu₂, and leaves it partly filled, with Cu)", "on_the_relaxed_bare_face": "each element's outermost atom lies at a depth of 0.0 Å for Cu, 0.0 Å for Te, 1.5 Å for Cd and 1.6 Å for Si", "note": "The lattice lengths are the unstrained crystal's, and the bare levels the strained film's.", "hse06_gap_eV": 1.14, "r2scan_rvv10_gap_without_spin_orbit_coupling_eV": 0.75, "spin_orbit_coupling_included": true, "bare_ionisation_energy_eV": 4.9, "bare_electron_affinity_eV": 3.76}, "fit": "1 cell of Cu₂CdSiTe₄(001) on 2 of InGaSb₂(001), with [100] along [110], in 39.5 Å² and 64 atoms; the film is strained by +2.7% and +2.7% in the plane and −3.7% along its normal", "values": {"valence_offset_eV": -1.12, "conduction_offset_eV": -0.1, "work_of_separation_J_per_m2": 1.02, "shortest_distance_across_A": 2.52, "interface_dipole_eV": -0.33, "alignment": "between types I and II, as the two conduction edges are nearly level"}, "standard_errors": {"work_of_separation_J_per_m2": 0.05, "valence_offset_eV": 0.2, "conduction_offset_eV": 0.2, "interface_dipole_eV": 0.23, "shortest_distance_across_A": 0.01}, "definitions": {"valence_offset_eV": "The film's valence edge less the substrate's.", "conduction_offset_eV": "The film's conduction edge less the substrate's.", "work_of_separation_J_per_m2": "The energy to part the interface into two relaxed slabs, with the film still strained.", "shortest_distance_across_A": "The shortest distance between an atom of the substrate and one of the film.", "interface_dipole_eV": "How far joining raises the film's levels against the substrate's, from where a common vacuum level puts them.", "standard_errors": "Rough allowances for tied endings, a field in a slab, charge in r²SCAN's bands or a semimetal's gap on the k-mesh. They aren't statistical, and leave out the method's own error."}, "search": ["the learned potential PET-MAD, with D3's dispersion, relaxed 32 placings of 2 pairs of endings, and has a work of separation of 0.99 J/m² for this one", "InGaSb₂(001) is made neutral by a partly filled outer plane, and ends, before relaxing and in 2 cells of its face, in In, Sb₂ at 1.7 Å", "Cu₂CdSiTe₄ ends, before relaxing and in one cell of its face, in Cu, Te₂ at 1.4 Å, CdSi at 2.9 Å (the cut goes through a plane of Cu₂, and leaves it partly filled, with Cu)", "InGaSb₂'s indices are on its ordered cell's axes, and its (001) is the (100) face of its parent zincblende"], "other_endings": ["in the same DFT with InGaSb₂ ending in Ga, Sb₂ at 1.5 Å, which ranks 0.05 J/m² behind: valence offset −1.09 eV, conduction offset −0.06 eV, dipole −0.54 eV and work of separation 0.92 J/m², with a bare ionisation energy of 4.36 eV for InGaSb₂ and Cu–Sb nearest across (its joined cell's furthest atom, of Ga, moved 0.45 Å; less sure, for a rearranged bare slab)", "another pair of endings ties with the first, in this ranking or in the potential's alone, so its values could have come first"], "bonding": "shortest distance across 2.52 Å (Cu–Sb, the film's atom first); contacts within 1.17 times their covalent radii and 0.7 Å of both atoms' shortest: Cu–Sb 5.1 per nm² at 2.52 Å, Te–In 5.1 per nm² at 2.96 Å", "structure": {"cell_A": [[4.445, 4.445, 0.0], [-4.445, 4.445, 0.0], [0.0, 0.0, 60.48]], "symbols": "In Sb Sb Ga Ga Sb Sb In In Sb Sb Ga Ga Sb Sb In In Sb Sb Ga Ga Sb Sb In In Sb Sb Ga Ga Sb Sb In Cu Te Te Cd Si Te Te Cu Cu Te Te Cd Si Te Te Cu Cu Te Te Cd Si Te Te Cu Cu Te Te Cd Si Te Te Cu", "substrate_atoms": 32, "positions_from_the_learned_potential_A": [[-0.0, 0.01, 7.49], [-0.0, 6.23, 7.64], [-0.0, 2.68, 7.64], [2.22, 2.23, 9.18], [-2.23, 2.23, 9.19], [2.25, 4.45, 10.71], [-2.24, 4.45, 10.71], [0.0, 0.0, 12.41], [0.0, 4.44, 12.41], [0.0, 6.67, 14.12], [0.0, 2.22, 14.12], [2.22, 2.22, 15.6], [-2.22, 2.22, 15.6], [2.22, 4.44, 17.09], [-2.22, 4.44, 17.09], [0.0, 0.0, 18.8], [0.0, 4.44, 18.8], [0.0, 6.67, 20.51], [0.0, 2.22, 20.51], [2.22, 2.22, 21.99], [-2.22, 2.22, 21.99], [2.22, 4.44, 23.48], [-2.22, 4.44, 23.48], [0.0, 0.0, 25.19], [0.0, 4.44, 25.19], [0.02, 6.65, 26.88], [-0.02, 2.24, 26.88], [-2.23, 6.66, 28.32], [2.22, 6.66, 28.41], [2.47, 4.39, 29.85], [-2.47, 4.49, 29.85], [-0.0, 4.44, 31.07], [0.01, 4.43, 52.95], [-2.41, 4.67, 52.99], [2.42, 4.19, 52.98], [2.22, 6.65, 51.47], [-2.22, 6.65, 51.4], [0.18, 2.22, 49.86], [-0.18, 6.65, 49.87], [-0.0, 8.88, 48.58], [-0.0, 4.43, 48.58], [2.22, 4.62, 47.29], [-2.23, 4.24, 47.29], [-2.22, 6.65, 45.75], [2.22, 6.65, 45.74], [0.2, 6.65, 44.2], [-0.19, 2.21, 44.2], [-0.0, 4.43, 42.91], [-0.0, 8.88, 42.91], [-2.22, 4.62, 41.62], [2.22, 4.24, 41.62], [2.23, 6.65, 40.07], [-2.22, 6.65, 40.07], [0.2, 2.21, 38.52], [-0.19, 6.66, 38.53], [-0.0, 8.88, 37.23], [-0.0, 4.43, 37.23], [2.22, 4.65, 35.94], [-2.22, 4.23, 35.94], [-2.22, 6.66, 34.48], [2.22, 6.66, 34.38], [0.14, 6.76, 32.87], [-0.14, 2.12, 32.87], [-0.0, 8.88, 31.42]], "relaxed_positions_A": [[-0.0, 0.01, 7.49], [-0.0, 6.23, 7.64], [-0.0, 2.68, 7.64], [2.22, 2.23, 9.18], [-2.23, 2.23, 9.19], [2.25, 4.45, 10.71], [-2.24, 4.45, 10.71], [0.0, 0.0, 12.41], [0.0, 4.44, 12.41], [0.0, 6.67, 14.12], [0.0, 2.22, 14.12], [2.22, 2.22, 15.6], [-2.22, 2.22, 15.6], [2.22, 4.44, 17.09], [-2.22, 4.44, 17.09], [0.0, 0.0, 18.8], [0.0, 4.44, 18.8], [0.0, 6.67, 20.51], [0.0, 2.22, 20.51], [2.22, 2.22, 21.99], [-2.22, 2.22, 21.99], [2.22, 4.44, 23.48], [-2.22, 4.44, 23.48], [0.0, 0.0, 25.19], [0.0, 4.44, 25.19], [0.02, 6.65, 26.89], [-0.02, 2.23, 26.89], [-2.22, 6.66, 28.31], [2.22, 6.66, 28.42], [2.47, 4.38, 29.86], [-2.47, 4.5, 29.86], [-0.0, 4.44, 31.04], [0.01, 4.44, 52.98], [-2.41, 4.68, 53.01], [2.42, 4.19, 53.01], [2.22, 6.66, 51.5], [-2.22, 6.66, 51.42], [0.18, 2.23, 49.88], [-0.18, 6.65, 49.89], [-0.01, 8.88, 48.6], [-0.0, 4.44, 48.6], [2.22, 4.63, 47.31], [-2.23, 4.24, 47.32], [-2.22, 6.65, 45.77], [2.22, 6.66, 45.77], [0.2, 6.66, 44.22], [-0.19, 2.22, 44.22], [-0.01, 4.44, 42.93], [-0.0, 8.88, 42.93], [-2.23, 4.63, 41.64], [2.22, 4.24, 41.64], [2.23, 6.65, 40.09], [-2.22, 6.66, 40.09], [0.2, 2.22, 38.54], [-0.19, 6.66, 38.55], [-0.01, 8.88, 37.25], [-0.0, 4.44, 37.26], [2.22, 4.64, 35.96], [-2.22, 4.24, 35.96], [-2.22, 6.66, 34.46], [2.22, 6.66, 34.38], [0.14, 6.77, 32.87], [-0.14, 2.11, 32.87], [-0.0, 8.88, 31.42]], "largest_force_eV_per_A": 0.012}, "notes_on_the_results": {"known_limit": "Our DFT code often warns that a k-mesh, which is shifted off Γ, lacks the crystal's symmetry. For 107 bulk crystals with that warning, the HSE06 gaps were within 0.1 eV of VASP's. Its effect on the slabs is untested. ", "warnings": ["InGaSb₂'s bare levels, and so the dipole, are those of its partly filled plane, and may be far from a real surface's. So may the line-up, where the crystals hardly bond.", "r²SCAN inverts InGaSb₂'s bands, at least with spin–orbit coupling, so its shifts are those of its p and s levels at Γ, which were told apart once beforehand. Its edges are less sure for that.", "Cu₂CdSiTe₄'s bare levels, and so the dipole, are those of its partly filled plane, and may be far from a real surface's. So may the line-up, where the crystals hardly bond.", "In r²SCAN's narrower gaps the two crystals' bands overlap, so charge that passes between them may make the offsets too small.", "Alone, the slab of InGaSb₂ has rearranged, moving an atom of In by 1.3 Å. Its bare levels are that slab's, and the work is measured against it.", "Alone, the slab of Cu₂CdSiTe₄ has rearranged, moving an atom of Cu by 1.2 Å. Its bare levels are that slab's, and the work is measured against it."]}, "run_times": ["structure search with the learned potential PET-MAD and D3 (64 atoms): 96 s on 16 vCPUs (Intel Xeon).", "r²SCAN+rVV10 potentials and edges of a bulk crystal in our DFT code, 2 runs (4 to 8 atoms): 4 to 8 s each on 16 vCPUs (AMD EPYC).", "HSE06 band edges of a bulk crystal in our DFT code, 2 runs (4 to 8 atoms): 6 to 15 s each on 16 vCPUs (AMD EPYC).", "r²SCAN+rVV10 relaxation of a slab in our DFT code, 5 runs (32 to 64 atoms): 46 to 342 s each on 16 vCPUs (AMD EPYC, Intel Xeon).", "r²SCAN+rVV10 single point of a slab in our DFT code, 5 runs (32 to 64 atoms): 18 to 218 s each on 16 vCPUs (AMD EPYC, Intel Xeon)."]}